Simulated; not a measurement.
{"material": "Pnma Ca₃AsN(110) on P-3m1 Pd₃P₂S₈(0001)", "family": "junctions of semiconductors and insulators", "design": {"substrate": "Pd3P2S8", "film": "Ca3AsN", "fit": 1}, "method": "One abrupt interface between two stoichiometric slabs in vacuum, at 0 K, with the film strained to the substrate. Indices are on the axes of each space group's standard setting. Each crystal was relaxed beforehand in r²SCAN+rVV10 in VASP. The learned potential PET-MAD ranked its faces and endings, and with D3 chose the arrangement, and but for magnetic metals and some other magnets set the film's thinning and inner displacements and each slab's far face, which DFT holds as they are. r²SCAN+rVV10 in our DFT code (PAW, 480 eV, dipole correction) relaxed up to 6 Å on each side of the interface, and the same atoms of each slab alone, for up to three pairs of endings. The values are those of the pair with the highest work of separation less the cost of its two cuts, which is the potential's less what the bare slabs gain in DFT. Band edges are those of the unstrained bulk crystals in HSE06, plus any spin–orbit shift from r²SCAN in VASP, lined up by the atoms' potentials in each slab's middle, and followed to the interface along any field there.", "check_against_measurements": {"summary": "The valence offsets were compared with published measurements on 103 pairs, whatever face was measured, and the conduction offsets on 40, many of them derived from measured gaps. They were 0.91 and 0.93 eV off (root mean square). Half of the valence offsets were within 0.38 eV, but 19 missed by over 1 eV, and the worst by 3.9 eV. Sorted afterwards, those with a face that is said to be made neutral by a partly filled plane, or with a warning of a field, did no better than predicting no change, and those with a gap of over 6 eV were about 1.2 eV off. The work and the dipole are unchecked. About a fifth of the library was added after this comparison: most of its magnets, ordered alloys and semimetals, every crystal of over 24 atoms, and those with Pr, Nd or a noble gas.", "properties": {"valence offset": {"bar": "missed, with a mean error in a change of 0.92 eV, against a bar of 0.35 and 1.76 for predicting no change", "least_change_taken_as_resolved": "0.95 eV"}, "conduction offset": {"bar": "missed, with a mean error in a change of 0.70 eV, against a bar of 0.35 and 1.42 for predicting no change", "least_change_taken_as_resolved": "0.95 eV"}}}, "warnings": ["Nothing tests how far the two crystals would react in time, or whether this interface could be grown. Other faces, endings or oxygen contents can give very different values."], "caution": "Some of these results are doubtful; see the notes after them.", "substrate": {"formula": "Pd3P2S8", "space_group": "P-3m1", "lattice_lengths_A": [6.863, 6.863, 7.261], "face": "(0001)", "cells_in_the_ending": 1, "outer_planes_before_relaxing": "S, P at 1.9 Å, S₃ at 3.0 Å", "on_the_relaxed_bare_face": "each element's outermost atom lies at a depth of 0.0 Å for S, 1.9 Å for P and 4.3 Å for Pd", "hse06_gap_eV": 2.52, "r2scan_rvv10_gap_without_spin_orbit_coupling_eV": 1.69, "spin_orbit_coupling_included": true, "bare_ionisation_energy_eV": 7.01, "bare_electron_affinity_eV": 4.49}, "film": {"formula": "Ca3AsN", "space_group": "Pnma", "lattice_lengths_A": [6.69, 9.496, 6.699], "face": "(110)", "cells_in_the_ending": 1, "outer_planes_before_relaxing": "Ca₂As, Ca at 0.3 Å, N₂ at 1.4 Å, Ca₄As at 2.7 Å (the cut goes through a plane of Ca₅As₂, and leaves it partly filled, with Ca₂As)", "on_the_relaxed_bare_face": "each element's outermost atom lies at a depth of 0.0 Å for Ca, 0.0 Å for As and 1.1 Å for N", "note": "The lattice lengths are the unstrained crystal's, and the bare levels the strained film's.", "hse06_gap_eV": 1.63, "r2scan_rvv10_gap_without_spin_orbit_coupling_eV": 1.2, "spin_orbit_coupling_included": true, "bare_ionisation_energy_eV": 3.0, "bare_electron_affinity_eV": 1.37}, "fit": "1 cell of Ca₃AsN(110) on 2 of Pd₃P₂S₈(0001), with [001] along [11-20], in 81.6 Å² and 168 atoms; the film is strained by +2.5% and +2.3% in the plane and −1.1% along its normal", "values": {"valence_offset_eV": 1.4, "conduction_offset_eV": 0.51, "work_of_separation_J_per_m2": 1.14, "shortest_distance_across_A": 2.37, "interface_dipole_eV": -2.61, "alignment": "staggered (type II), with the lower conduction edge in Pd₃P₂S₈ and the higher valence edge in Ca₃AsN"}, "standard_errors": {}, "definitions": {"valence_offset_eV": "The film's valence edge less the substrate's.", "conduction_offset_eV": "The film's conduction edge less the substrate's.", "work_of_separation_J_per_m2": "The energy to part the interface into two relaxed slabs, with the film still strained.", "shortest_distance_across_A": "The shortest distance between an atom of the substrate and one of the film.", "interface_dipole_eV": "How far joining raises the film's levels against the substrate's, from where a common vacuum level puts them."}, "search": ["the learned potential PET-MAD, with D3's dispersion, relaxed 32 placings of 2 pairs of endings, and has a work of separation of 1.39 J/m² for this one", "Pd₃P₂S₈ ends, before relaxing and in one cell of its face, in S, P at 1.9 Å, S₃ at 3.0 Å", "Ca₃AsN ends, before relaxing and in one cell of its face, in Ca₂As, Ca at 0.3 Å, N₂ at 1.4 Å, Ca₄As at 2.7 Å (the cut goes through a plane of Ca₅As₂, and leaves it partly filled, with Ca₂As)"], "other_endings": ["in the same DFT with Ca₃AsN ending in Ca₃As, N₂ at 1.4 Å, Ca₄As at 2.7 Å, Ca₂As at 2.9 Å (the cut goes through a plane of Ca₆As₂, and leaves it partly filled, with Ca₃As), which ranks 0.52 J/m² behind: valence offset +1.74 eV, conduction offset +0.84 eV, dipole −2.47 eV and work of separation 0.54 J/m², with a bare ionisation energy of 2.81 eV for Ca₃AsN and Ca–S nearest across (its joined cell's furthest atom, of Ca, moved 1.89 Å; less sure, for charge in r²SCAN's own bands and a rearranged joined cell)"], "bonding": "shortest distance across 2.37 Å (As–P, the film's atom first); contacts within 1.17 times their covalent radii and 0.7 Å of both atoms' shortest: As–P 1.2 per nm² at 2.37 Å, Ca–S 17.2 per nm² at 2.74–3.24 Å, Ca–Pd 4.9 per nm² at 3.25–3.54 Å", "structure": {"cell_A": [[6.863, 0.0, 0.0], [0.0, 11.887, 0.0], [0.0, 0.0, 60.48]], "symbols": "S P S S S Pd Pd Pd S S S P S S P S S S Pd Pd Pd S S S P S S P S S S Pd Pd Pd S S S P S S P S S S Pd Pd Pd S S S P S S P S S S Pd Pd Pd S S S P S S P S S S Pd Pd Pd S S S P S Ca Ca As Ca N N Ca As Ca Ca Ca Ca As Ca N N Ca As Ca Ca Ca Ca As Ca N N Ca As Ca Ca Ca Ca As Ca N N Ca As Ca Ca Ca Ca As Ca N N Ca As Ca Ca Ca Ca As Ca N N Ca As Ca Ca Ca Ca As Ca N N Ca As Ca Ca Ca Ca As Ca N N Ca As Ca Ca Ca Ca As Ca N N Ca As Ca Ca", "substrate_atoms": 78, "positions_from_the_learned_potential_A": [[3.43, 1.98, 7.06], [3.43, 1.99, 8.96], [3.43, 3.82, 10.03], [1.84, 1.07, 10.03], [5.02, 1.07, 10.03], [5.15, 2.98, 11.39], [1.71, 2.98, 11.38], [6.86, 5.94, 11.39], [0.0, 2.13, 12.74], [1.58, 4.88, 12.74], [5.28, 4.88, 12.74], [-0.0, 3.96, 13.8], [3.43, 1.98, 14.32], [-0.0, 3.96, 15.71], [3.43, 1.98, 16.23], [3.43, 3.81, 17.28], [1.85, 1.07, 17.28], [5.02, 1.07, 17.28], [5.15, 2.97, 18.65], [1.72, 2.97, 18.65], [-0.0, 5.94, 18.65], [-0.0, 2.13, 20.01], [1.59, 4.88, 20.01], [5.28, 4.88, 20.01], [-0.0, 3.96, 21.06], [3.43, 1.98, 21.58], [-0.0, 3.96, 22.97], [3.43, 1.98, 23.49], [3.37, 3.8, 24.58], [1.84, 1.08, 24.66], [4.96, 0.99, 24.55], [5.1, 2.93, 25.9], [1.67, 2.98, 25.98], [0.05, 5.94, 25.88], [6.73, 2.13, 27.33], [1.55, 4.93, 27.37], [5.22, 4.91, 27.06], [6.84, 4.01, 28.62], [1.4, 2.97, 29.94], [6.86, 7.92, 7.06], [0.0, 7.93, 8.96], [0.0, 9.76, 10.03], [5.27, 7.01, 10.03], [1.59, 7.01, 10.03], [1.72, 8.92, 11.39], [5.14, 8.92, 11.38], [3.43, 0.0, 11.39], [3.43, 8.07, 12.74], [5.02, 10.82, 12.74], [1.84, 10.82, 12.74], [3.43, 9.91, 13.8], [-0.0, 7.92, 14.32], [3.43, 9.91, 15.71], [-0.0, 7.92, 16.23], [6.86, 9.76, 17.28], [5.28, 7.01, 17.28], [1.59, 7.01, 17.28], [1.72, 8.92, 18.65], [5.15, 8.92, 18.65], [3.43, 0.0, 18.65], [3.43, 8.07, 20.01], [5.02, 10.82, 20.01], [1.85, 10.82, 20.01], [3.43, 9.91, 21.06], [-0.0, 7.92, 21.58], [3.43, 9.91, 22.97], [-0.0, 7.92, 23.49], [0.05, 9.75, 24.6], [5.3, 7.0, 24.53], [1.64, 7.09, 24.57], [1.74, 8.94, 26.01], [5.22, 8.88, 25.93], [3.42, 0.03, 26.03], [3.48, 7.97, 27.33], [5.15, 10.86, 27.28], [1.92, 10.81, 27.66], [3.67, 9.8, 28.27], [4.24, 9.55, 30.17], [2.11, 6.17, 53.16], [4.12, 3.48, 53.27], [1.06, 3.44, 53.29], [0.02, 0.72, 53.42], [4.06, 5.45, 52.24], [1.15, 11.46, 52.03], [3.12, 10.63, 51.42], [0.93, 7.3, 50.7], [2.74, 4.71, 50.52], [1.5, 1.54, 50.83], [4.8, 7.29, 50.95], [6.26, 4.28, 50.95], [4.66, 1.51, 50.86], [6.66, 10.3, 50.68], [1.1, 3.46, 49.4], [4.51, 9.41, 49.76], [2.6, 8.44, 48.53], [4.55, 5.51, 48.19], [2.98, 2.75, 48.12], [4.3, 11.43, 48.34], [0.74, 5.44, 48.12], [6.45, 2.19, 48.14], [1.1, 11.34, 48.15], [6.04, 8.44, 47.96], [4.52, 1.49, 46.86], [1.09, 7.43, 46.86], [3.0, 6.42, 45.76], [1.08, 3.53, 45.57], [2.59, 0.78, 45.57], [1.34, 9.43, 45.53], [4.78, 3.45, 45.48], [6.02, 0.22, 45.44], [4.51, 9.36, 45.44], [6.43, 6.47, 45.25], [1.08, 11.4, 44.16], [4.52, 5.46, 44.16], [2.6, 4.45, 43.06], [4.53, 1.55, 42.86], [3.02, 10.69, 42.87], [4.26, 7.46, 42.82], [0.83, 1.48, 42.78], [6.45, 10.13, 42.74], [1.1, 7.39, 42.74], [6.04, 4.5, 42.55], [4.52, 9.43, 41.45], [1.09, 3.49, 41.45], [3.0, 2.47, 40.35], [1.08, 11.47, 40.16], [2.59, 8.72, 40.16], [1.34, 5.48, 40.12], [4.78, 11.4, 40.07], [6.02, 8.16, 40.03], [4.51, 5.41, 40.03], [6.43, 2.53, 39.84], [1.08, 7.46, 38.75], [4.52, 1.51, 38.75], [2.6, 0.51, 37.65], [4.53, 9.49, 37.45], [3.02, 6.75, 37.46], [4.26, 3.51, 37.41], [0.83, 9.43, 37.37], [6.45, 6.19, 37.33], [1.1, 3.45, 37.33], [6.04, 0.55, 37.14], [4.52, 5.49, 36.04], [1.09, 11.43, 36.04], [3.0, 10.42, 34.95], [1.13, 7.51, 34.83], [2.66, 4.68, 34.76], [1.27, 1.51, 34.71], [4.64, 7.49, 34.71], [6.18, 4.33, 34.68], [4.51, 1.52, 34.72], [6.47, 10.38, 34.41], [1.17, 3.53, 33.35], [4.52, 9.4, 33.31], [2.35, 8.7, 32.09], [4.58, 5.26, 32.38], [2.98, 2.49, 32.13], [4.33, 11.52, 32.07], [1.29, 5.41, 31.72], [6.32, 2.49, 32.0], [1.22, 11.59, 32.24], [5.88, 7.99, 31.8], [4.86, 1.37, 30.57], [0.96, 7.45, 30.79], [0.53, 7.34, 28.68], [5.13, 5.09, 29.94], [3.97, 2.42, 28.8], [6.69, 0.28, 29.65]], "relaxed_positions_A": [[3.43, 1.98, 7.06], [3.43, 1.99, 8.96], [3.43, 3.82, 10.03], [1.84, 1.07, 10.03], [5.02, 1.07, 10.03], [5.15, 2.98, 11.39], [1.71, 2.98, 11.38], [6.86, 5.94, 11.39], [0.0, 2.13, 12.74], [1.58, 4.88, 12.74], [5.28, 4.88, 12.74], [0.0, 3.96, 13.8], [3.43, 1.98, 14.32], [0.0, 3.96, 15.71], [3.43, 1.98, 16.23], [3.43, 3.81, 17.28], [1.85, 1.07, 17.28], [5.02, 1.07, 17.28], [5.15, 2.97, 18.65], [1.72, 2.97, 18.65], [0.0, 5.94, 18.65], [0.0, 2.13, 20.01], [1.59, 4.88, 20.01], [5.28, 4.88, 20.01], [0.0, 3.96, 21.06], [3.43, 1.98, 21.58], [0.0, 3.96, 22.97], [3.43, 1.98, 23.49], [3.38, 3.82, 24.53], [1.81, 1.09, 24.59], [5.0, 1.03, 24.52], [5.1, 2.97, 25.88], [1.68, 2.98, 26.0], [0.02, 5.94, 25.86], [6.68, 2.19, 27.37], [1.47, 4.94, 27.4], [5.18, 4.95, 27.04], [6.74, 4.04, 28.64], [1.32, 3.01, 29.98], [6.86, 7.92, 7.06], [0.0, 7.93, 8.96], [0.0, 9.76, 10.03], [5.27, 7.01, 10.03], [1.59, 7.01, 10.03], [1.72, 8.92, 11.39], [5.14, 8.92, 11.38], [3.43, 0.0, 11.39], [3.43, 8.07, 12.74], [5.02, 10.82, 12.74], [1.84, 10.82, 12.74], [3.43, 9.91, 13.8], [0.0, 7.92, 14.32], [3.43, 9.91, 15.71], [0.0, 7.92, 16.23], [6.86, 9.76, 17.28], [5.28, 7.01, 17.28], [1.59, 7.01, 17.28], [1.72, 8.92, 18.65], [5.15, 8.92, 18.65], [3.43, 0.0, 18.65], [3.43, 8.07, 20.01], [5.02, 10.82, 20.01], [1.85, 10.82, 20.01], [3.43, 9.91, 21.06], [0.0, 7.92, 21.58], [3.43, 9.91, 22.97], [0.0, 7.92, 23.49], [0.07, 9.75, 24.57], [5.29, 6.95, 24.46], [1.63, 7.05, 24.54], [1.76, 8.92, 25.99], [5.27, 8.79, 25.97], [3.4, 0.15, 26.06], [3.48, 7.97, 27.39], [5.12, 10.88, 27.26], [1.95, 10.81, 27.68], [3.69, 9.8, 28.29], [4.31, 9.57, 30.19], [2.15, 6.15, 53.22], [4.15, 3.46, 53.33], [1.09, 3.42, 53.35], [0.06, 0.7, 53.48], [4.1, 5.42, 52.3], [1.18, 11.44, 52.09], [3.16, 10.61, 51.48], [0.97, 7.28, 50.76], [2.77, 4.69, 50.58], [1.54, 1.52, 50.89], [4.83, 7.26, 51.01], [6.3, 4.26, 51.01], [4.69, 1.49, 50.92], [6.7, 10.28, 50.74], [1.13, 3.43, 49.46], [4.54, 9.39, 49.82], [2.63, 8.42, 48.59], [4.58, 5.48, 48.25], [3.01, 2.73, 48.18], [4.33, 11.41, 48.4], [0.78, 5.42, 48.18], [6.48, 2.17, 48.2], [1.13, 11.31, 48.21], [6.07, 8.42, 48.02], [4.55, 1.46, 46.92], [1.12, 7.41, 46.92], [3.04, 6.4, 45.82], [1.12, 3.5, 45.63], [2.62, 0.76, 45.63], [1.38, 9.41, 45.59], [4.81, 3.43, 45.54], [6.05, 0.2, 45.5], [4.55, 9.34, 45.5], [6.47, 6.45, 45.31], [1.12, 11.38, 44.22], [4.55, 5.43, 44.22], [2.64, 4.43, 43.12], [4.56, 1.53, 42.92], [3.05, 10.67, 42.93], [4.29, 7.44, 42.88], [0.87, 1.46, 42.84], [6.48, 10.11, 42.8], [1.13, 7.37, 42.8], [6.07, 4.47, 42.61], [4.55, 9.41, 41.51], [1.12, 3.46, 41.51], [3.04, 2.45, 40.41], [1.12, 11.45, 40.22], [2.62, 8.7, 40.22], [1.38, 5.46, 40.18], [4.81, 11.38, 40.13], [6.05, 8.14, 40.09], [4.55, 5.39, 40.09], [6.47, 2.5, 39.9], [1.12, 7.44, 38.81], [4.55, 1.49, 38.81], [2.64, 0.49, 37.71], [4.56, 9.47, 37.51], [3.05, 6.73, 37.52], [4.29, 3.49, 37.47], [0.87, 9.4, 37.43], [6.48, 6.17, 37.39], [1.13, 3.43, 37.39], [6.07, 0.53, 37.2], [4.55, 5.46, 36.1], [1.12, 11.41, 36.1], [3.04, 10.4, 35.01], [1.15, 7.46, 34.82], [2.68, 4.66, 34.84], [1.34, 1.49, 34.78], [4.69, 7.49, 34.8], [6.22, 4.29, 34.75], [4.56, 1.5, 34.73], [6.48, 10.41, 34.47], [1.21, 3.5, 33.41], [4.55, 9.4, 33.37], [2.41, 8.69, 32.11], [4.75, 5.23, 32.3], [3.0, 2.5, 32.17], [4.32, 11.51, 32.12], [1.2, 5.4, 31.83], [6.37, 2.38, 32.11], [1.23, 11.57, 32.26], [5.98, 8.08, 31.89], [4.84, 1.37, 30.62], [1.0, 7.44, 30.84], [0.67, 7.4, 28.73], [5.04, 5.14, 29.88], [3.89, 2.3, 28.83], [6.65, 0.28, 29.67]], "largest_force_eV_per_A": 0.074}, "notes_on_the_results": {"warnings": ["Ca₃AsN's bare levels, and so the dipole, are those of its partly filled plane, and may be far from a real surface's. So may the line-up, where the crystals hardly bond.", "The joined cell has next to no gap in r²SCAN, so the offsets depend on how the states there are filled.", "The joined cell has rearranged, moving an atom of S in Pd₃P₂S₈ by 1.6 Å and an atom of As in Ca₃AsN by 3.4 Å, and another search could end elsewhere."]}, "run_times": ["structure search with the learned potential PET-MAD and D3 (168 atoms): 300 s on 16 vCPUs (Intel Xeon).", "r²SCAN+rVV10 potentials and edges of a bulk crystal in our DFT code, 2 runs (13 to 20 atoms): 7 to 12 s each on 16 vCPUs (AMD EPYC, Intel Xeon).", "HSE06 band edges of a bulk crystal in our DFT code (13 atoms): 12 s on 16 vCPUs (AMD EPYC).", "HSE06 band edges of a bulk crystal in our DFT code (20 atoms): 8 s on 60 vCPUs (AMD EPYC).", "r²SCAN+rVV10 relaxation of a slab in our DFT code, 5 runs (78 to 168 atoms): 87 to 2,774 s each on 16 vCPUs (Intel Xeon).", "r²SCAN+rVV10 single point of a slab in our DFT code, 5 runs (78 to 168 atoms): 62 to 732 s each on 16 vCPUs (Intel Xeon)."]}